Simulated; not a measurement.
{"step": "SiH2N(C(CH3)(NCH3))(CH3)* → Me-amd* + SiH2*", "abbreviations": {"Me-amd": "N,N'-dimethylacetamidinate, C4H9N2"}, "face": "CoSi(100)", "method": "r²SCAN+rVV10 single points in two plane-wave PAW programs, our DFT code and VASP 6.6.1 (at 600 eV, mostly on its GW or hard potentials, with real-space projectors and from a rough start in RPBE), on a saddle and the minima on its two sides, as rev-vdW-DF2 made them from a learned potential's path. They share the slab of 96 atoms, the k-mesh and the smearing. Both values are without spin, so that they can be compared. rev-vdW-DF2 found no moment at the saddle, though r²SCAN may have a lower, magnetic state. The minima needn't be the lowest states of the reactants and products, and a star marks what is adsorbed. This tests the programs, and says nothing of the functional's own error.", "bonded": {"before": "N to 1 Co; N to 1 Si; Si to 2 Co and 2 Si; H to 1 Co", "top": "N to 1 Co; N to 1 Si; Si to 2 Co and 3 Si; H to 1 Co", "after": "N to 1 Co; N to 1 Si; Si to 2 Co and 2 Si; H to 1 Co"}, "top_above_the_minimum_before_it_eV": {"our DFT code": 0.094, "VASP": 0.095, "difference": "0.001 eV, of values near zero"}, "top_above_the_minimum_after_it_eV": {"our DFT code": 0.159, "VASP": 0.164, "difference": "0.005 eV, 3.1% of their mean size"}, "run_times": ["r²SCAN+rVV10 single point on a slab in our DFT code, with a search for lower electronic states, 3 runs (114 atoms): 157 to 181 s each on 16 vCPUs (AMD EPYC)."]}